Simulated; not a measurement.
{"formula": "LuBiO4", "space_group": "P2_1/c", "property": "infrared spectrum", "method": {"name": "r²SCAN, from the harmonic vibrations at Γ and the Born charges", "program": "dft", "known_error": "In our tests of r²SCAN on 200 measured infrared and Raman lines of 41 crystals, half of the frequencies were within 1.6% and nine in ten within 7%, soft ones worst, but no intensity was compared with a measurement."}, "notes": ["By symmetry, the optical modes are 18Ag + 18Bg, seen in Raman spectra alone; and 17Au + 16Bu, seen in infrared spectra alone.", "Only a few kinds of bond are examined in naming a mode's motion, so it may also stretch others.", "The lines are at their harmonic, transverse frequencies. Stability away from Γ wasn't calculated. Intensities are areas, averaged over directions and for a mole of the formula as it's written. A relative one has the largest as 100, and is null where symmetry forbids the line. Brackets give the direction of the field that is absorbed. Only the main shares of the kinetic energy are given.", "The values leave out spin–orbit coupling.", "The remaining notes are on the crystal's structure and ground state.", "The gap in r²SCAN is typically 20 to 30% too narrow, by our tests."], "structure": {"cell": {"a": 7.676, "b": 5.371, "c": 7.655, "beta": 96.28}, "sites": [["Lu", "4e", 0.1364, 0.2327, 0.3794], ["Bi", "4e", 0.338, 0.7309, 0.1768], ["O", "4e", 0.1036, 0.5154, 0.1702], ["O", "4e", 0.1672, 0.0179, 0.108], ["O", "4e", 0.3272, 0.5855, 0.9235], ["O", "4e", 0.4165, 0.0971, 0.8222]], "relaxed_in": "r²SCAN", "starting_structure": "a guess, made by putting other elements into another crystal's structure, and relaxing or resizing it with learned potentials"}, "values": {"infrared_active_lines": 33, "strongest_line_cm-1": 416, "its_intensity_km_per_mol": 697, "total_intensity_km_per_mol": 4599, "highest_polar_longitudinal_frequency_cm-1": 679, "lines": [{"frequency_cm-1": 51, "symmetry": "Bg", "relative_intensity": null, "raman_active": true, "kinetic_energy": "Lu 58%, Bi 30%"}, {"frequency_cm-1": 52, "symmetry": "Au (∥ b)", "relative_intensity": 16, "raman_active": false, "kinetic_energy": "O 53%, Lu 46%"}, {"frequency_cm-1": 60, "symmetry": "Ag", "relative_intensity": null, "raman_active": true, "kinetic_energy": "Lu 59%, Bi 28%"}, {"frequency_cm-1": 78, "symmetry": "Ag", "relative_intensity": null, "raman_active": true, "kinetic_energy": "Bi 59%, Lu 29%"}, {"frequency_cm-1": 86, "symmetry": "Bg", "relative_intensity": null, "raman_active": true, "kinetic_energy": "Lu 49%, Bi 39%"}, {"frequency_cm-1": 90, "symmetry": "Bu (⊥ b)", "relative_intensity": 9, "raman_active": false, "kinetic_energy": "Lu 45%, Bi 29%, O 26%"}, {"frequency_cm-1": 99, "symmetry": "Ag", "relative_intensity": null, "raman_active": true, "kinetic_energy": "Lu 46%, Bi 45%"}, {"frequency_cm-1": 104, "symmetry": "Au (∥ b)", "relative_intensity": 4, "raman_active": false, "kinetic_energy": "Lu 69%, O 18%"}, {"frequency_cm-1": 111, "symmetry": "Bg", "relative_intensity": null, "raman_active": true, "kinetic_energy": "Lu 60%, Bi 31%"}, {"frequency_cm-1": 118, "symmetry": "Bu (⊥ b)", "relative_intensity": 5, "raman_active": false, "kinetic_energy": "Lu 66%, Bi 23%"}, {"frequency_cm-1": 120, "symmetry": "Ag", "relative_intensity": null, "raman_active": true, "kinetic_energy": "Lu 55%, Bi 41%"}, {"frequency_cm-1": 126, "symmetry": "Ag", "relative_intensity": null, "raman_active": true, "kinetic_energy": "Lu 85%"}, {"frequency_cm-1": 127, "symmetry": "Au (∥ b)", "relative_intensity": 0, "raman_active": false, "kinetic_energy": "Lu 51%, Bi 44%"}, {"frequency_cm-1": 138, "symmetry": "Bg", "relative_intensity": null, "raman_active": true, "kinetic_energy": "Bi 39%, Lu 38%, O 23%"}, {"frequency_cm-1": 144, "symmetry": "Bu (⊥ b)", "relative_intensity": 12, "raman_active": false, "kinetic_energy": "Lu 68%, O 18%"}, {"frequency_cm-1": 149, "symmetry": "Ag", "relative_intensity": null, "raman_active": true, "kinetic_energy": "Bi 81%, O 17%"}, {"frequency_cm-1": 150, "symmetry": "Au (∥ b)", "relative_intensity": 0, "raman_active": false, "kinetic_energy": "Bi 53%, Lu 33%"}, {"frequency_cm-1": 152, "symmetry": "Bu (⊥ b)", "relative_intensity": 1, "raman_active": false, "kinetic_energy": "Bi 72%, O 15%"}, {"frequency_cm-1": 152, "symmetry": "Bg", "relative_intensity": null, "raman_active": true, "kinetic_energy": "O 38%, Bi 37%, Lu 26%"}, {"frequency_cm-1": 155, "symmetry": "Au (∥ b)", "relative_intensity": 4, "raman_active": false, "kinetic_energy": "Bi 50%, O 28%, Lu 21%"}, {"frequency_cm-1": 179, "symmetry": "Bg", "relative_intensity": null, "raman_active": true, "kinetic_energy": "Bi 58%, Lu 25%, O 16%"}, {"frequency_cm-1": 182, "symmetry": "Bu (⊥ b)", "relative_intensity": 17, "raman_active": false, "kinetic_energy": "O 60%, Bi 22%, Lu 18%"}, {"frequency_cm-1": 191, "symmetry": "Au (∥ b)", "relative_intensity": 1, "raman_active": false, "kinetic_energy": "O 86%"}, {"frequency_cm-1": 222, "symmetry": "Ag", "relative_intensity": null, "raman_active": true, "kinetic_energy": "O 92%"}, {"frequency_cm-1": 225, "symmetry": "Bu (⊥ b)", "relative_intensity": 13, "raman_active": false, "kinetic_energy": "O 97%"}, {"frequency_cm-1": 229, "symmetry": "Bg", "relative_intensity": null, "raman_active": true, "kinetic_energy": "O 70%, Lu 20%"}, {"frequency_cm-1": 229, "symmetry": "Au (∥ b)", "relative_intensity": 8, "raman_active": false, "kinetic_energy": "O 82%"}, {"frequency_cm-1": 234, "symmetry": "Bu (⊥ b)", "relative_intensity": 13, "raman_active": false, "kinetic_energy": "O 75%, Bi 22%"}, {"frequency_cm-1": 242, "symmetry": "Ag", "relative_intensity": null, "raman_active": true, "kinetic_energy": "O 82%"}, {"frequency_cm-1": 247, "symmetry": "Bu (⊥ b)", "relative_intensity": 47, "raman_active": false, "kinetic_energy": "O 93%"}, {"frequency_cm-1": 248, "symmetry": "Au (∥ b)", "relative_intensity": 8, "raman_active": false, "kinetic_energy": "Bi 45%, O 38%, Lu 17%"}, {"frequency_cm-1": 262, "symmetry": "Au (∥ b)", "relative_intensity": 0, "raman_active": false, "kinetic_energy": "O 86%"}, {"frequency_cm-1": 265, "symmetry": "Bg", "relative_intensity": null, "raman_active": true, "kinetic_energy": "O 66%, Bi 23%"}, {"frequency_cm-1": 302, "symmetry": "Bg", "relative_intensity": null, "raman_active": true, "kinetic_energy": "O 92%"}, {"frequency_cm-1": 307, "symmetry": "Ag", "relative_intensity": null, "raman_active": true, "kinetic_energy": "O 97%"}, {"frequency_cm-1": 322, "symmetry": "Ag", "relative_intensity": null, "raman_active": true, "kinetic_energy": "O 94%"}, {"frequency_cm-1": 326, "symmetry": "Bg", "relative_intensity": null, "raman_active": true, "kinetic_energy": "O 87%"}, {"frequency_cm-1": 337, "symmetry": "Bu (⊥ b)", "relative_intensity": 80, "raman_active": false, "kinetic_energy": "O 95%", "motion": "stretches Lu–O"}, {"frequency_cm-1": 338, "symmetry": "Ag", "relative_intensity": null, "raman_active": true, "kinetic_energy": "O 96%", "motion": "stretches Lu–O"}, {"frequency_cm-1": 352, "symmetry": "Au (∥ b)", "relative_intensity": 7, "raman_active": false, "kinetic_energy": "O 95%", "motion": "stretches Lu–O"}, {"frequency_cm-1": 379, "symmetry": "Au (∥ b)", "relative_intensity": 76, "raman_active": false, "kinetic_energy": "O 93%", "motion": "stretches Bi–O and Lu–O"}, {"frequency_cm-1": 382, "symmetry": "Bg", "relative_intensity": null, "raman_active": true, "kinetic_energy": "O 98%", "motion": "stretches Lu–O"}, {"frequency_cm-1": 399, "symmetry": "Ag", "relative_intensity": null, "raman_active": true, "kinetic_energy": "O 96%", "motion": "stretches Bi–O and Lu–O"}, {"frequency_cm-1": 416, "symmetry": "Bu (⊥ b)", "relative_intensity": 100, "raman_active": false, "kinetic_energy": "O 94%", "motion": "stretches Lu–O"}, {"frequency_cm-1": 418, "symmetry": "Bu (⊥ b)", "relative_intensity": 8, "raman_active": false, "kinetic_energy": "O 98%", "motion": "stretches Lu–O and Bi–O"}, {"frequency_cm-1": 422, "symmetry": "Bg", "relative_intensity": null, "raman_active": true, "kinetic_energy": "O 93%", "motion": "stretches Lu–O and Bi–O"}, {"frequency_cm-1": 442, "symmetry": "Bg", "relative_intensity": null, "raman_active": true, "kinetic_energy": "O 93%", "motion": "stretches Lu–O and Bi–O"}, {"frequency_cm-1": 446, "symmetry": "Au (∥ b)", "relative_intensity": 47, "raman_active": false, "kinetic_energy": "O 97%", "motion": "stretches Lu–O"}, {"frequency_cm-1": 457, "symmetry": "Ag", "relative_intensity": null, "raman_active": true, "kinetic_energy": "O 97%", "motion": "stretches Lu–O and Bi–O"}, {"frequency_cm-1": 462, "symmetry": "Ag", "relative_intensity": null, "raman_active": true, "kinetic_energy": "O 98%", "motion": "stretches Lu–O"}, {"frequency_cm-1": 471, "symmetry": "Au (∥ b)", "relative_intensity": 35, "raman_active": false, "kinetic_energy": "O 97%", "motion": "stretches Lu–O"}, {"frequency_cm-1": 480, "symmetry": "Bu (⊥ b)", "relative_intensity": 41, "raman_active": false, "kinetic_energy": "O 96%", "motion": "stretches Lu–O and Bi–O"}, {"frequency_cm-1": 491, "symmetry": "Bg", "relative_intensity": null, "raman_active": true, "kinetic_energy": "O 98%", "motion": "stretches Bi–O"}, {"frequency_cm-1": 500, "symmetry": "Ag", "relative_intensity": null, "raman_active": true, "kinetic_energy": "O 99%", "motion": "stretches Lu–O and Bi–O"}, {"frequency_cm-1": 519, "symmetry": "Bu (⊥ b)", "relative_intensity": 47, "raman_active": false, "kinetic_energy": "O 98%", "motion": "stretches Bi–O and Lu–O"}, {"frequency_cm-1": 531, "symmetry": "Bg", "relative_intensity": null, "raman_active": true, "kinetic_energy": "O 98%", "motion": "stretches Bi–O"}, {"frequency_cm-1": 536, "symmetry": "Au (∥ b)", "relative_intensity": 0, "raman_active": false, "kinetic_energy": "O 99%", "motion": "stretches Lu–O and Bi–O"}, {"frequency_cm-1": 561, "symmetry": "Au (∥ b)", "relative_intensity": 2, "raman_active": false, "kinetic_energy": "O 98%", "motion": "stretches Bi–O"}, {"frequency_cm-1": 574, "symmetry": "Ag", "relative_intensity": null, "raman_active": true, "kinetic_energy": "O 98%", "motion": "stretches Bi–O"}, {"frequency_cm-1": 577, "symmetry": "Bg", "relative_intensity": null, "raman_active": true, "kinetic_energy": "O 97%", "motion": "stretches Bi–O and Lu–O"}, {"frequency_cm-1": 593, "symmetry": "Au (∥ b)", "relative_intensity": 14, "raman_active": false, "kinetic_energy": "O 98%", "motion": "stretches Bi–O"}, {"frequency_cm-1": 601, "symmetry": "Bu (⊥ b)", "relative_intensity": 35, "raman_active": false, "kinetic_energy": "O 98%", "motion": "stretches Bi–O"}, {"frequency_cm-1": 605, "symmetry": "Ag", "relative_intensity": null, "raman_active": true, "kinetic_energy": "O 97%", "motion": "stretches Bi–O"}, {"frequency_cm-1": 616, "symmetry": "Bg", "relative_intensity": null, "raman_active": true, "kinetic_energy": "O 98%", "motion": "stretches Bi–O and Lu–O"}, {"frequency_cm-1": 631, "symmetry": "Bu (⊥ b)", "relative_intensity": 0, "raman_active": false, "kinetic_energy": "O 99%", "motion": "stretches Bi–O"}, {"frequency_cm-1": 644, "symmetry": "Bu (⊥ b)", "relative_intensity": 5, "raman_active": false, "kinetic_energy": "O 98%", "motion": "stretches Bi–O and Lu–O"}, {"frequency_cm-1": 646, "symmetry": "Ag", "relative_intensity": null, "raman_active": true, "kinetic_energy": "O 97%", "motion": "stretches Bi–O"}, {"frequency_cm-1": 657, "symmetry": "Bg", "relative_intensity": null, "raman_active": true, "kinetic_energy": "O 99%", "motion": "stretches Bi–O"}, {"frequency_cm-1": 673, "symmetry": "Au (∥ b)", "relative_intensity": 3, "raman_active": false, "kinetic_energy": "O 98%", "motion": "stretches Bi–O"}]}, "ground_state": {"method": "r²SCAN", "program": "dft", "energy_above_hull_meV_per_atom": 0, "magnetic_order": "none"}, "notes_on_the_results": {"notes": ["The Born charges, as means over directions and each element's atoms, are 3.97 for Lu, 5.00 for Bi and −2.24 for O. A line's dipole needn't follow from the mean Born charges, since their principal values run from −3.04 to −1.28 for O."]}, "run_times": {"this_property": ["r²SCAN DFPT Γ-point phonons, permittivity and Born charges with their ground state (24 atoms, 72 k-points, further k-points of its own for the field's response): 12 min on 16 vCPUs (Intel Xeon).", "r²SCAN DFPT Γ-point phonons with their ground state (24 atoms, 280 k-points): 3.6 min on 16 vCPUs (AMD EPYC).", "Together these used 4.2 vCPU-hours."]}}